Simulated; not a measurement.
{"formula": "Ra2RuF8", "space_group": "C2/m", "property": "orbital make-up of the electronic states", "method": {"name": "r²SCAN, with Löwdin's projections of the states", "program": "our DFT code", "known_error": "In our tests on 61 crystals, our DFT code and VASP agreed within 0.05 eV on a centre and 1 point on a share nine times in ten, but another choice of orbitals often changes a share by 10 to 60% of itself, and typically moves a centre by 0.1 eV, or by 0.3 for an early metal's d and 0.7 for a metal's p."}, "notes": ["Our DFT code projects the states on free atoms' orbitals, made orthogonal by Löwdin's method, and our own script averages over energy, so counts and shares are approximate.", "A shell's centre is the mean energy of the middle 80% of its filled states, over all its element's atoms, and its marks are the means around their 10% and 90% points. Its count includes its share of the bonds, so a formally empty shell has one too.", "What a shell has below the lowest energy that is counted, as in the 2s bands of N, O and F, is left out, so its count can be short.", "Energies are from the valence-band top, and states are counted down to −12 eV. A shell may have gaps between its marks, so its centre is a mean and needn't be a level. Weight in a distant band can pull a mark far out, and the centre too.", "The shares of the highest filled and the lowest empty state are means over any states that are degenerate with them. Those within 0.3 eV can differ, since a flatter band nearby can outweigh that state.", "The rest of the states lies in shells that aren't named, such as most elements' outer s, or in no orbital, as between the atoms. Most metals' empty p shells aren't projected on, so their neighbours' counts and shares take in part of that weight.", "The empty d shell of Ra is projected on for the shares, and not for the counts.", "The d shell of Ra is wide enough to take in part of the neighbours' states, so its weight in the filled states can be too high.", "The values leave out spin–orbit coupling.", "The remaining notes are on the crystal's structure and ground state.", "Nearly all the compounds of Ra from which the hull is built are copies of like elements' compounds, so a missing competing phase is likelier than usual.", "The magnetic orders were compared without spin–orbit coupling, which is strong on Ru, and can change which is lowest.", "r²SCAN can choose the wrong magnetic order, or give one to a crystal that really has none."], "caution": "The crystal's structure or ground state is in some doubt; see the notes after the results.", "structure": {"cell": {"a": 10.957, "b": 8.15, "c": 5.064, "beta": 109.93}, "sites": [["Ra", "4i", 0.3338, 0, 0.6398], ["Ru", "2a", 0, 0, 0], ["F", "4i", 0.1039, 0, 0.7739], ["F", "4i", 0.4103, 0, 0.1948], ["F", "8j", 0.1154, 0.1665, 0.2384]], "relaxed_in": "r²SCAN", "starting_structure": "a guess, made by putting other elements into another crystal's structure, with its cell estimated from like compounds, by learned potentials and a fit to DFT's volumes"}, "values": {"filled_shells": {"Ru 4d": {"electrons_per_atom": 5.6, "centre_eV": -3.85, "lower_mark_eV": -6.9, "upper_mark_eV": -0.2}, "F 2p": {"electrons_per_atom": 5.7, "centre_eV": -4.07, "lower_mark_eV": -6.3, "upper_mark_eV": -2.4}}, "shares_within_0.3_eV_of_the_valence_band_top_percent": {"Ru 4d": 73, "F 2p": 25, "Ra 6d": 1, "the rest": 2}, "shares_within_0.3_eV_of_the_conduction_band_bottom_percent": {"Ru 4d": 75, "F 2p": 23, "Ra 6d": 1, "the rest": 1}, "shares_of_the_highest_filled_state_percent": {"Ru 4d": 72, "F 2p": 25, "Ra 6d": 1, "the rest": 2}, "shares_of_the_lowest_empty_state_percent": {"Ru 4d": 75, "F 2p": 22, "Ra 6d": 1, "the rest": 1}}, "ground_state": {"method": "r²SCAN", "program": "our DFT code", "energy_above_hull_meV_per_atom": 47, "magnetic_order": "antiferromagnetic", "kind_of_order_is_decided_in_this_method": false}, "notes_on_the_results": {"notes": ["The remaining notes are on the crystal's structure and ground state.", "The magnetic order is undecided, since the lowest states are too close to rank with confidence.", "The gap depends on the order: in r²SCAN and on the same k-points, another state, with a net moment of 2.0 μB per formula unit, has a gap that is 0.06 eV narrower.", "Without a U, the gap in r²SCAN of a compound with moments on an open d shell can be several times too narrow."]}, "run_times": {"this_property": ["Our DFT code, r²SCAN single point with density of states, 2 runs (22 atoms, 100 k-points, 504-point k-mesh for the density of states, spin-polarised): 6.5 to 8.2 min each on 16 vCPUs (Intel Xeon).", "Of these, the runs added for the analysis of the shells (methods run: r²SCAN) used 1.7 vCPU-hours.", "Of these, the runs added for the analysis of the band edges (methods run: r²SCAN) used 2.2 vCPU-hours.", "A calculation may also rest on runs that weren't added for it."]}}